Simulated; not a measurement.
{"formula": "TiTa4Se8", "space_group": "P6_3/mmc", "property": "orbital make-up of the electronic states", "method": {"name": "r²SCAN, with Löwdin's projections of the states", "program": "our DFT code", "known_error": "In our tests on 61 crystals, our DFT code and VASP agreed within 0.05 eV on a centre and 1 point on a share nine times in ten, but another choice of orbitals often changes a share by 10 to 60% of itself, and typically moves a centre by 0.1 eV, or by 0.3 for an early metal's d and 0.7 for a metal's p."}, "notes": ["Our DFT code projects the states on free atoms' orbitals, made orthogonal by Löwdin's method, and our own script averages over energy, so counts and shares are approximate.", "A shell's centre is the mean energy of the middle 80% of its filled states, over all its element's atoms, and its marks are the means around their 10% and 90% points. Its count includes its share of the bonds, so a formally empty shell has one too.", "Energies are from the Fermi level, and states are counted down to −17 eV. A shell may have gaps between its marks, so its centre is a mean and needn't be a level. Weight in a distant band can pull a mark far out, and the centre too.", "Densities of states are of both spins, and are converged to about 5%, except beside narrow peaks and in dips. Those at the Fermi level are averaged over about 0.1 eV, so beside a steep edge they take in its tail.", "The rest of the states lies in shells that aren't named, such as most elements' outer s, or in no orbital, as between the atoms. Most metals' empty p shells aren't projected on, so their neighbours' counts and shares take in part of that weight.", "These states are calculated without spin–orbit coupling, which would split Se 4p and Ta 5d.", "The remaining notes are on the crystal's structure and ground state.", "Without a U, r²SCAN can turn an insulating sulfide or selenide with moments into a metal, as r²SCAN did GaV₄S₈ in our tests, though most such metals had no gap in HSE06 either.", "r²SCAN can give a metal moments that are too large, or that the real one lacks, and can choose the wrong order."], "caution": "The crystal's structure or ground state is in some doubt; see the notes after the results.", "structure": {"cell": {"a": 6.927, "c": 13.1}, "sites": [["Ti", "2a", 0, 0, 0], ["Ta", "2b", 0, 0, 0.25], ["Ta", "6h", 0.4927, 0.9854, 0.25], ["Se", "4f", "1/3", "2/3", 0.1194], ["Se", "12k", 0.1683, 0.3366, 0.6238]], "relaxed_in": "r²SCAN", "starting_structure": "a guess, made by putting other elements into another crystal's structure, and relaxing or resizing it with learned potentials"}, "values": {"filled_shells": {"Ti 3d": {"electrons_per_atom": 2.8, "centre_eV": -2.32, "lower_mark_eV": -6.8, "upper_mark_eV": -0.2}, "Ta 5d": {"electrons_per_atom": 4.0, "centre_eV": -2.88, "lower_mark_eV": null, "upper_mark_eV": -0.4}, "Se 4p": {"electrons_per_atom": 4.4, "centre_eV": -3.8, "lower_mark_eV": -5.9, "upper_mark_eV": -1.9}}, "states_at_the_fermi_level_per_eV_per_atom": 0.34, "mean_states_per_eV_per_atom_in_ranges_from_the_fermi_level": {"−1.5 to 0 eV": 0.42, "−0.3 to 0 eV": 0.48, "0 to 0.3 eV": 0.22, "0 to 1.5 eV": 0.27}, "shares_at_the_fermi_level_percent": {"Ta 5d": 62, "Ti 3d": 16, "Se 4p": 16, "the rest": 6}, "states_at_the_fermi_level_per_eV_per_atom_of_its_element": {"Ti 3d": 0.72, "Ta 5d": 0.69, "Se 4p": 0.085}}, "ground_state": {"method": "r²SCAN", "program": "our DFT code", "energy_above_hull_meV_per_atom": 0, "magnetic_order": "ferromagnetic", "kind_of_order_is_decided_in_this_method": false}, "notes_on_the_results": {"notes": ["Part of Ta 5d lies far down, among the s bands, which pull its lower mark down to −8.6 eV, so that isn't given as a value.", "Within 1.5 eV of the Fermi level the density of states, per eV and atom and averaged over about 0.1 eV, is highest (0.82) at −0.65 eV. It stays above half of that from −0.97 to −0.08 eV. Within 1.5 eV of the Fermi level it is lowest (0.032) at −1.30 eV.", "The remaining notes are on the crystal's structure and ground state.", "The magnetic order is undecided, since the lowest states are too close to rank with confidence.", "A distortion to a lower symmetry shifts atoms by up to 0.02 Å, which is averaged out in the structure that is given."]}, "run_times": {"this_property": ["Our DFT code, r²SCAN single point with density of states (26 atoms, 108 k-points, 605-point k-mesh for the density of states, spin-polarised): 6.5 min on 16 vCPUs (Intel Xeon)."]}}